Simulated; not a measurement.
{"film": "amorphous Ga–Zn oxide (Ga:Zn = 1:5)", "defect": "one H in an oxygen vacancy", "series": "Single H atoms in oxygen vacancies in amorphous Ga–Zn oxide (Ga:Zn = 1:5), from site to site", "method": "Plane-wave PAW DFT in our DFT code, at the one k-point (¼, ¼, ¼) and at the film's own fixed lattice. r²SCAN found the structures, with the middle of a smooth cutoff at 330 eV in the searches and then at 540 eV. HSE06, DD-PBE0 and HISS are single points at those structures, at 510 eV. DD-PBE0 has 1/ε∞ = 0.288 of exact exchange, by the film's calculated ε∞, and HISS is a double range-separated hybrid. An even number of electrons was relaxed without spin, and then tested for a lower magnetic state in r²SCAN, but in the hybrids only at saddles with a narrow gap. \"HSE06, relaxed\" is no single point, but has each structure converged again in HSE06. At each charge DFT relaxed starting structures about the site, and for a full shell that stayed there a learned potential proposed more. The lowest form at the site was taken, which needn't be the lowest in the cell. Where hops were searched, it then settled, step by step, into any lower minimum that it reaches with its electrons kept, either over less than 0.2 eV or, if that minimum is no hop away, by a way no higher than its lowest hop. Values are for the settled form unless they say otherwise. Only forms with the H on metal were searched, and a hydroxyl beside trapped electrons may lie lower. Further electrons count as the defect's if a metal within 4.2 Å of the H has a good share of them, so their trap may be a new bond beside it. Some starts at −1 moved metals or an O by 1 to 3 Å to make room for one, and how fast such a form arises is unknown. The learned potential followed up only the first round of those starts, and only where that gave a new or lower form. A hop moves an O or H by over 1.5 Å to another site, or changes what an H is bonded to. It keeps any trapped electrons at every minimum and saddle on its way, and in r²SCAN has a barrier back of at least 0.15 eV. Its barrier is r²SCAN's highest saddle over the start, with no zero-point energy or correction for images. Where it has several, those within 0.1 eV of that one were tested too, and some lower ones, as where its prefactor is large. Its rate adds the waiting time over any of them that lengthens the wait by a quarter or more in some method. An untested one may still be the slowest. A rate is along that one way, and counts no time in any minimum but the start. A hop's end may fall further. A single hop may be undone, so these aren't the activation energies of diffusion. Climbing-image nudged elastic bands (NEBs) ran towards the likeliest neighbouring minima. A saddle was sought at each hump, and any that converged was relaxed down both sides, until saddles, or NEBs with no hump, joined the two ends, or a few rounds had run. The lowest hops found are given, with each sort of end in turn. Rates are from harmonic transition-state theory with quantum modes and no thermal expansion, times Skodje and Truhlar's tunnelling factor for a parabolic barrier. A prefactor is one saddle's rate divided by exp(−barrier/kT), so it includes the zero-point energy, which the barrier leaves out. Every method's rate has r²SCAN's prefactor, in which any other mode within 15 cm⁻¹ of zero counts as 15. The modes are the whole cell's, at the lower cutoff. Structures and charges are r²SCAN's. In, Ga and Zn count as bonded to O within 2.65, 2.35 and 2.5 Å, and to H within 2.45, 2.2 and 2.25. A bond to O is broken or made if it passes that by 0.15 Å on both sides. Coordinates are in Å from the O, the vacant site, the H or the middle of two H.", "film's_making": "The film is modelled by 7 cubic, periodic and stoichiometric cells of 150 atoms, with no surface and no hydrogen of their own. A learned potential cooled each from a melt, at 30 K/ps from 1,900 to 700 K, at no pressure. Most compositions were cooled more slowly, but those like this one then tend to crystallise. 1 more of this film's cells was dropped for beginning to crystallise. r²SCAN relaxed the cells to zero pressure, though a cube keeps a shear stress of about 1 GPa, and aged them: it put a vacancy (neutral, and +2) or a proton at each O, or a hydride beside each metal atom, relaxed, undid that and relaxed again, and kept any form that was over 0.04 eV lower with no O–O or metal–metal bond. A wider search can still find lower ones. A sputtered or ALD film isn't made so, and its structure may differ.", "known_errors": "At 34 sites r²SCAN's search was repeated with twice the effort and another seed. Of their 50 lowest barriers, 37 stayed within 0.05 eV. The rest moved by a median of 24%, and three several-fold, mostly as the defect began in another form. At the full cutoff and with opposite finite differences, 12 hops' r²SCAN prefactors moved by 0.08 of a decade (root mean square; 20%), but the harmonic approximation itself wasn't tested. Converged again in cells eight times as large, in r²SCAN at the lower cutoff, 61 barriers moved by 0.10 eV (root mean square; 12% of their mean), and most where the defect rearranges the film widely. Nine more had saddles whose filled level lay over r²SCAN's conduction edge or within 0.3 eV of it, and at least four of those ionised. Even with their electrons kept at the defect, the nine fell by 25% on average (17% in HSE06 at those structures), and two by over 75%. At the same structures, 31 r²SCAN barriers differed in VASP by 0.05 eV (root mean square; 6%). Against the RPA at the same structures, 36 barriers of defects with H were on average 12% lower in r²SCAN, and 7 to 8% in HSE06 and DD-PBE0, while HISS's scattered by 12%. For 24 of bare vacancies, the root mean square difference was 5% in HSE06 and DD-PBE0, 10% in r²SCAN and 14% in HISS.", "lab_check": "We found no measured barrier or rate that is known to be this defect's, so these values are unchecked. Models of films' anneals and transistors' drift that were built on like calculations have missed their tests against measurements.", "cell": {"atoms": "Ga12 Zn60 O78", "side_Å": 12.24, "film's_density_g/cm³": 5.27}, "site": "cell 6, site 113 (GaZn3), an O that was chosen at random, apart from its cell's others", "charges": [{"charge": "+1", "start": {"vacant_O_site_in_the_perfect_film": {"its_metals_(and_how_many_O_each_has)": "Ga at 1.86 Å (4 O), Zn at 2.01 Å (4 O), Zn at 2.05 Å (4 O), Zn at 2.16 Å (4 O)", "Bader_charge_e": -1.32, "electron's_potential_energy_over_the_mean_at_O_eV": -0.16}, "hydrogen_is": "H on metal", "hydrogen": [{"nearest_O_Å": 2.596, "its_metals": "Ga at 1.61 Å (3 O), Zn at 1.78 Å (4 O)", "Bader_charge_e": -0.45}]}, "search": "36 relaxations at neighbouring places, 26 NEBs and 28 saddles", "hops": [{"hop": "H moves among the metals", "saddles_on_the_way": 1, "H_moves_Å": [2.33], "film's_change": {"furthest_move": "O by 0.86 Å", "move_over_0.5_Å": "1 O", "bonds_broken": "1 Zn–O", "bonds_made": "2 Zn–O"}, "saddle": {"its_unstable_mode_moves_most": "H", "hydrogen": [{"nearest_O_Å": 2.585, "its_metals": "Zn at 1.62 Å (3 O)", "Bader_charge_e": -0.44}], "atoms_within_3.5_Å_of_the_moving_H_xyz": "H 0.00 0.00 0.00; Zn 1.45 -0.61 0.40; Zn -0.54 -0.10 -2.38; O -1.79 1.05 -1.54; Zn -0.83 -1.00 2.24; Zn -0.55 -2.48 -0.66; Ga -2.32 1.31 0.15; O 0.46 -1.77 -2.11; O 2.15 0.85 1.59; O -1.62 -2.14 0.86; O 0.97 -1.82 2.01; O 0.02 0.55 3.26; O 3.00 -1.46 -0.47; Zn 1.67 2.12 -2.08; Zn 0.98 2.09 2.58", "imaginary_wavenumber_cm⁻¹": 74}, "end": {"hydrogen_is": "H on metal", "hydrogen": [{"nearest_O_Å": 2.678, "its_metals": "Zn at 1.66 Å (3 O), Zn at 2.01 Å (4 O), Zn at 2.02 Å (4 O)", "Bader_charge_e": -0.45}]}, "end_over_the_start_eV": {"r²SCAN": 0.97, "HSE06": 1.05, "DD-PBE0": 1.08, "HISS": 1.19, "HSE06, relaxed": 1.05}, "barrier_eV": {"r²SCAN": 1.27, "HSE06": 1.36, "DD-PBE0": 1.38, "HISS": 1.46}, "barrier's_range_across_methods": {"eV": 0.19, "percent_of_their_mean": 14}, "zero-point_change_eV": -0.05, "rates": {"100 °C": {"prefactor_THz": 31.0, "log10_of_the_rate_per_second": {"r²SCAN": -3.7, "HSE06": -4.8, "DD-PBE0": -5.2, "HISS": -6.2}, "range_in_decades": 2.5, "H's_rate_over_D's": 1.5}, "250 °C": {"prefactor_THz": 23.0, "log10_of_the_rate_per_second": {"r²SCAN": 1.1, "HSE06": 0.3, "DD-PBE0": 0.1, "HISS": -0.7}, "range_in_decades": 1.8, "H's_rate_over_D's": 1.3}, "400 °C": {"prefactor_THz": 20.0, "log10_of_the_rate_per_second": {"r²SCAN": 3.8, "HSE06": 3.2, "DD-PBE0": 3.0, "HISS": 2.4}, "range_in_decades": 1.4, "H's_rate_over_D's": 1.2}}, "notes": ["At the saddle, a run in relaxed HSE06 failed."]}, {"hop": "from H on metal to a hydroxyl", "saddles_on_the_way": 2, "H_moves_Å": [1.76], "film's_change": {"furthest_move": "Zn by 1.11 Å", "move_over_0.5_Å": "2 Zn and 2 O", "bonds_broken": "3 Zn–O", "bonds_made": "3 Zn–O"}, "saddle": {"its_unstable_mode_moves_most": "H", "hydrogen": [{"nearest_O_Å": 1.364, "next_O_Å": 2.47, "between_those_O_Å": 3.14, "nearest_O's_metals": "Ga at 1.98 Å (5 O), Zn at 1.98 Å (4 O), Zn at 1.99 Å (4 O)", "its_metals": "Zn at 1.73 Å (3 O), Ga at 1.93 Å (3 O), Zn at 2.04 Å (4 O)", "Bader_charge_e": 0.01}], "atoms_within_3.5_Å_of_the_moving_H_xyz": "H 0.00 0.00 0.00; O 0.71 0.39 1.09; Zn -0.23 -1.71 -0.09; Ga -1.15 0.25 -1.53; Zn 1.08 1.69 -0.38; O -0.90 2.06 -1.02; O -1.29 -1.41 1.56; Zn 2.36 -0.68 0.84; Ga -0.61 0.12 2.54; O 2.52 0.33 -0.98; O 1.66 -2.29 -0.13; O -2.90 -0.39 -1.32; O -1.53 1.72 2.31; Zn 2.38 -1.49 -1.81; Zn -2.09 2.55 0.63; O -0.92 -3.05 -1.27; O -0.82 0.30 -3.35", "imaginary_wavenumber_cm⁻¹": 1266}, "end": {"hydrogen_is": "a hydroxyl", "hydrogen": [{"nearest_O_Å": 0.989, "next_O_Å": 2.26, "between_those_O_Å": 2.75, "nearest_O's_metals": "Zn at 2.03 Å (4 O), Ga at 2.09 Å (5 O), Zn at 2.12 Å (4 O)", "Bader_charge_e": 0.49}], "trapped_electrons": {"of_the_highest_filled_level": "Ga with 3 O has 18% (and gains 0.65 e), Zn with 3 O has 15% (and gains 0.41 e)", "closest_of_those_metals": "Ga–Zn at 2.46 Å, against 3.41 in the perfect film"}}, "end_over_the_start_eV": {"r²SCAN": 0.89, "HSE06": 0.82, "DD-PBE0": 0.86, "HISS": 1.0, "HSE06, relaxed": 0.82}, "barrier_eV": {"r²SCAN": 1.39, "HSE06": 1.41, "DD-PBE0": 1.46, "HISS": 1.63, "HSE06, relaxed": 1.41}, "barrier's_range_across_methods": {"eV": 0.23, "percent_of_their_mean": 16}, "zero-point_change_eV": -0.07, "rates": {"100 °C": {"prefactor_THz": 420.0, "log10_of_the_rate_per_second": {"r²SCAN": -4.2, "HSE06": -4.4, "DD-PBE0": -5.1, "HISS": -7.3, "HSE06, relaxed": -4.4}, "range_in_decades": 3.2, "H's_rate_over_D's": 3.7}, "250 °C": {"prefactor_THz": 150.0, "log10_of_the_rate_per_second": {"r²SCAN": 0.8, "HSE06": 0.6, "DD-PBE0": 0.1, "HISS": -1.5, "HSE06, relaxed": 0.6}, "range_in_decades": 2.3, "H's_rate_over_D's": 2.2}, "400 °C": {"prefactor_THz": 100.0, "log10_of_the_rate_per_second": {"r²SCAN": 3.6, "HSE06": 3.5, "DD-PBE0": 3.1, "HISS": 1.8, "HSE06, relaxed": 3.4}, "range_in_decades": 1.8, "H's_rate_over_D's": 1.8}}}, {"hop": "from H on metal to a hydroxyl", "saddles_on_the_way": 3, "H_moves_Å": [2.27], "film's_change": {"furthest_move": "O by 1.12 Å", "move_over_0.5_Å": "3 O and 8 Zn", "bonds_broken": "8 Zn–O", "bonds_made": "7 Zn–O"}, "saddle": {"its_unstable_mode_moves_most": "H", "hydrogen": [{"nearest_O_Å": 1.431, "next_O_Å": 2.58, "between_those_O_Å": 3.56, "nearest_O's_metals": "Ga at 1.97 Å (5 O), Zn at 2.04 Å (4 O), Zn at 2.15 Å (4 O), Zn at 2.30 Å (3 O)", "its_metals": "Zn at 1.64 Å (3 O), Ga at 1.88 Å (3 O)", "Bader_charge_e": -0.01}], "atoms_within_3.5_Å_of_the_moving_H_xyz": "H 0.00 0.00 0.00; O -0.21 -0.54 1.31; Zn 1.24 -0.99 -0.42; Ga -0.15 0.88 -1.65; Zn -2.18 -0.92 0.97; O -1.94 0.45 -1.64; O 1.99 1.26 1.23; Ga 0.57 0.85 2.47; O 0.19 2.65 -1.09; Zn 2.07 2.28 -0.43; O 1.05 -2.85 -0.90; O -2.37 -2.18 -0.50; O -0.42 2.41 2.26; O 3.10 -1.37 -0.16; Zn -0.72 -3.31 -0.25; Zn -0.90 3.32 0.62", "imaginary_wavenumber_cm⁻¹": 1138}, "end": {"hydrogen_is": "a hydroxyl", "hydrogen": [{"nearest_O_Å": 0.977, "next_O_Å": 2.52, "between_those_O_Å": 2.83, "nearest_O's_metals": "Zn at 2.03 Å (4 O), Ga at 2.03 Å (5 O), Zn at 2.21 Å (4 O)", "Bader_charge_e": 0.52}], "trapped_electrons": {"of_the_highest_filled_level": "Zn with 2 O has 17% (and gains 0.64 e), Ga with 3 O has 14% (and gains 0.53 e)", "closest_of_those_metals": "Zn–Ga at 2.42 Å, against 3.41 in the perfect film"}}, "end_over_the_start_eV": {"r²SCAN": 0.71, "HSE06": 0.68, "DD-PBE0": 0.71, "HISS": 0.84, "HSE06, relaxed": 0.68}, "barrier_eV": {"r²SCAN": 1.6, "HSE06": 1.65, "DD-PBE0": 1.71, "HISS": 1.93, "HSE06, relaxed": 1.65}, "barrier's_range_across_methods": {"eV": 0.33, "percent_of_their_mean": 19}, "zero-point_change_eV": -0.1, "rates": {"100 °C": {"prefactor_THz": 1500.0, "log10_of_the_rate_per_second": {"r²SCAN": -6.5, "HSE06": -7.2, "DD-PBE0": -8.0, "HISS": -10.9, "HSE06, relaxed": -7.2}, "range_in_decades": 4.4, "H's_rate_over_D's": 3.1}, "250 °C": {"prefactor_THz": 560.0, "log10_of_the_rate_per_second": {"r²SCAN": -0.7, "HSE06": -1.2, "DD-PBE0": -1.7, "HISS": -3.8, "HSE06, relaxed": -1.2}, "range_in_decades": 3.1, "H's_rate_over_D's": 2.0}, "400 °C": {"prefactor_THz": 390.0, "log10_of_the_rate_per_second": {"r²SCAN": 2.6, "HSE06": 2.2, "DD-PBE0": 1.8, "HISS": 0.2, "HSE06, relaxed": 2.2}, "range_in_decades": 2.4, "H's_rate_over_D's": 1.7}}}]}], "note_on_the_runs": "A run of rough relaxations has up to four, with the time of all and the steps of the longest.", "run_times": ["rough r²SCAN relaxations of a search, in our DFT code, 9 runs (150 atoms): 412 to 945 s each on 4 vCPUs (AMD EPYC, Intel Xeon).", "rough r²SCAN bands, with their saddles and descents, in our DFT code, 19 runs (150 atoms): 78 to 2,265 s each on 8 vCPUs (AMD EPYC, Intel Xeon).", "rough r²SCAN bands, with their saddles and descents, in our DFT code, 7 runs (150 atoms): 178 to 2,948 s each on 4 vCPUs (AMD EPYC, Intel Xeon).", "r²SCAN saddle search and single point, in our DFT code, 3 runs (150 atoms): 187 to 484 s each on 8 vCPUs (AMD EPYC, Intel Xeon).", "single points in HSE06, DD-PBE0, HISS, with the search for lower states, in our DFT code, 6 runs (150 atoms): 36 to 72 s each on one H100.", "r²SCAN relaxation and single point, in our DFT code, 3 runs (150 atoms): 261 to 337 s each on 8 vCPUs (Intel Xeon).", "HSE06 relaxation and single point, in our DFT code, 3 runs (150 atoms): 20 to 31 s each on one H100.", "the whole cell's rough r²SCAN force constants, by finite differences, in our DFT code, 4 runs (150 atoms): 146 to 190 s each on one H100.", "HSE06 saddle search and single point, in our DFT code, 2 runs (150 atoms): 22 s each on one H100."]}